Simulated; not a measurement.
{"material": "Pm-3m SmRh(100) on Fm-3m NaCl(100)", "family": "metals on semiconductors and insulators", "design": {"substrate": "NaCl", "film": "SmRh", "fit": 1}, "method": "One abrupt interface between two stoichiometric slabs in vacuum, at 0 K, with the film strained to the substrate. Indices are on the axes of each space group's standard setting. Each crystal was relaxed beforehand in r²SCAN+rVV10 in VASP. The learned potential PET-MAD ranked its faces and endings, and with D3 chose the arrangement, and but for magnetic metals and some other magnets set the film's thinning and inner displacements and each slab's far face, which DFT holds as they are. r²SCAN+rVV10 in our DFT code (PAW, 480 eV, dipole correction) relaxed up to 6 Å on each side of the interface, and the same atoms of each slab alone, for up to three pairs of endings. The values are those of the pair with the highest work of separation less the cost of its two cuts, which is the potential's less what the bare slabs gain in DFT. Band edges are those of the unstrained bulk crystals in HSE06, plus any spin–orbit shift from r²SCAN in VASP, lined up by the atoms' potentials in each slab's middle, and followed to the interface along any field there.", "check_against_measurements": {"summary": "The barriers were compared with published measurements on 249 pairs, whatever face was measured and with a pair's two barriers related by its measured gap, and were 0.45 eV off for electrons and 0.53 for holes (root mean square), with the largest misses on wide gaps. Their differences between two substrates under one metal beat predicting none, though for electrons only narrowly without the gaps of over 5 eV, but those between two metals on one substrate didn't: they were 0.44 eV off against 0.38, though 70% of those measured at 0.2 eV or more had the right sign. The works were compared with those of 62 pairs, mostly from liquid drops on ceramics or glass and then raised by 28% (the median by which the solid metals' calculated surface energies exceed their liquids' measured surface tensions), and were 0.76 J/m² too high on average, most of all on nitrides, SiC and diamond, and their differences were worse than predicting none (1.04 against 0.54 J/m²). The dipole is unchecked. Where two metals' barriers were calculated to differ by 0.65 eV or more, the measured difference was typically a third of that, so a ranking of metals is the calculation's, and may not hold in real contacts. The 25 electron barriers that were calculated at 0.6 eV or less, with 1.5 eV or more for holes, were 0.5 eV too low on average. About a fifth of the library was added after this comparison: most of its magnets, ordered alloys and semimetals, every crystal of over 24 atoms, and those with Pr, Nd or a noble gas. Eleven electron barriers with those metals, seven of them Cr's, were then 0.77 eV off, or 0.43 without Cr on BN, which was 2.2 eV too low. Three more were stopped unfinished.", "properties": {"electron barrier": {"bar": "missed, with an error in a change of substrate of 0.63 eV, against a bar of 0.40 and 1.31 for predicting no change", "least_change_taken_as_resolved": "0.65 eV"}, "hole barrier": {"bar": "missed, with an error in a change of substrate of 0.80 eV, against a bar of 0.40 and 1.71 for predicting no change", "least_change_taken_as_resolved": "0.8 eV"}}, "failed": {"a barrier's change between two metals on one substrate": "an error of 0.44 eV, against a bar of 0.40 and 0.38 for predicting no change", "work of separation": "an error in a change of 1.04 J/m², against a bar of 0.45 and 0.54 for predicting no change"}}, "known_limit": "Against measurements of liquid metals on crystals with a gap, this method's works of separation did worse than predicting no change. They are those of ideal, clean faces, and can be many times the measured ones, above all on diamond, SiC and nitrides. Where our DFT code holds a lanthanide's 4f shell in the core, it uses pslibrary's PAW files with an added f projector. That projector was set by agreement with VASP, so a repeat in VASP isn't wholly independent. Our DFT code often warns that a k-mesh, which is shifted off Γ, lacks the crystal's symmetry. For 107 bulk crystals with that warning, the HSE06 gaps were within 0.1 eV of VASP's. Its effect on the slabs is untested.", "warnings": ["The 4f electrons of Sm are held in the core, as for a trivalent atom, by pslibrary's PAW files with an added f projector that was set by agreement with VASP.", "Nothing tests how far the two crystals would react in time, or whether this interface could be grown. Other faces, endings or oxygen contents can give very different values."], "substrate": {"formula": "NaCl", "space_group": "Fm-3m", "lattice_lengths_A": [5.551, 5.551, 5.551], "face": "(100)", "cells_in_the_ending": 1, "outer_planes_before_relaxing": "NaCl, NaCl at 2.8 Å", "on_the_relaxed_bare_face": "each element's outermost atom lies at a depth of 0.0 Å for Cl and 0.1 Å for Na", "hse06_gap_eV": 6.69, "r2scan_rvv10_gap_without_spin_orbit_coupling_eV": 6.02, "spin_orbit_coupling_included": false, "bare_ionisation_energy_eV": 7.54, "bare_electron_affinity_eV": 0.85}, "film": {"formula": "SmRh", "space_group": "Pm-3m", "lattice_lengths_A": [3.468, 3.468, 3.468], "face": "(100)", "cells_in_the_ending": 1, "outer_planes_before_relaxing": "Rh, Sm at 1.7 Å", "on_the_relaxed_bare_face": "each element's outermost atom lies at a depth of 0.0 Å for Rh and 1.1 Å for Sm", "note": "The lattice lengths are the unstrained crystal's, and the bare levels the strained film's.", "bare_work_function_eV": 4.14}, "fit": "5 cells of SmRh(100) on 4 of NaCl(100), with [02-1] along [011], in 61.6 Å² and 96 atoms; the film is strained by +1.2% and +1.2% in the plane and −0.9% along its normal", "values": {"electron_barrier_eV": 1.85, "hole_barrier_eV": 4.84, "work_of_separation_J_per_m2": 0.72, "shortest_distance_across_A": 2.56, "interface_dipole_eV": 1.44}, "standard_errors": {}, "definitions": {"electron_barrier_eV": "The substrate's conduction edge less the Fermi level.", "hole_barrier_eV": "The Fermi level less the substrate's valence edge.", "work_of_separation_J_per_m2": "The energy to part the interface into two relaxed slabs, with the film still strained.", "shortest_distance_across_A": "The shortest distance between an atom of the substrate and one of the film.", "interface_dipole_eV": "How far joining raises the film's levels against the substrate's, from where a common vacuum level puts them."}, "search": ["the learned potential PET-MAD, with D3's dispersion, relaxed 32 placings of 2 pairs of endings, and has a work of separation of 0.82 J/m² for this one", "NaCl ends, before relaxing and in one cell of its face, in NaCl, NaCl at 2.8 Å", "SmRh ends, before relaxing and in one cell of its face, in Rh, Sm at 1.7 Å", "the potential has no spin, and was given Y in place of Sm"], "other_endings": ["in the same DFT with SmRh ending in Sm, Rh at 1.7 Å, which ranks 0.34 J/m² behind: electron barrier 0.82 eV, hole barrier 5.87 eV, dipole +1.55 eV and work of separation 0.35 J/m², with a bare work function of 3.22 eV for SmRh and Sm–Cl nearest across (its joined cell's furthest atom, of Sm, moved 0.63 Å)"], "bonding": "shortest distance across 2.56 Å (Rh–Cl, the film's atom first); contacts within 1.17 times their covalent radii and 0.7 Å of both atoms' shortest: Rh–Cl 6.5 per nm² at 2.56–2.57 Å, Rh–Na 8.1 per nm² at 2.87–3.08 Å, Sm–Na 1.6 per nm² at 3.59 Å", "structure": {"cell_A": [[7.851, 0.0, 0.0], [0.0, 7.851, 0.0], [0.0, 0.0, 44.8]], "symbols": "Na Cl Na Cl Na Cl Na Cl Na Cl Na Cl Na Cl Na Cl Na Cl Na Cl Na Cl Na Cl Na Cl Na Cl Na Cl Na Cl Na Cl Na Cl Na Cl Na Cl Na Cl Na Cl Na Cl Na Cl Na Cl Na Cl Na Cl Na Cl Sm Rh Sm Rh Sm Rh Sm Rh Sm Rh Sm Rh Sm Rh Sm Rh Sm Rh Sm Rh Sm Rh Sm Rh Sm Rh Sm Rh Sm Rh Sm Rh Sm Rh Sm Rh Sm Rh Sm Rh", "substrate_atoms": 56, "positions_from_the_learned_potential_A": [[3.93, 3.92, 7.33], [1.97, 1.96, 7.23], [1.97, 1.97, 10.04], [0.0, 3.92, 10.07], [0.0, 0.0, 12.84], [1.96, 1.96, 12.84], [1.96, 1.96, 15.62], [3.93, 0.0, 15.62], [0.0, 0.0, 18.39], [1.96, 1.96, 18.39], [1.97, 1.94, 21.11], [0.0, 0.0, 21.22], [0.01, 0.0, 23.95], [1.9, 1.88, 24.01], [3.93, 7.85, 7.33], [1.97, 5.89, 7.23], [1.97, 5.89, 10.04], [0.0, 7.85, 10.07], [0.0, 3.93, 12.84], [1.96, 5.89, 12.84], [1.96, 5.89, 15.62], [3.93, 3.93, 15.62], [0.0, 3.93, 18.39], [1.96, 5.89, 18.39], [1.98, 5.9, 21.11], [0.0, 3.93, 21.18], [0.01, 3.92, 23.83], [2.06, 5.82, 24.02], [0.0, 3.92, 7.33], [5.89, 1.96, 7.23], [5.9, 1.97, 10.04], [3.93, 3.92, 10.07], [3.93, 0.0, 12.84], [5.89, 1.96, 12.84], [5.89, 1.96, 15.62], [7.85, 0.0, 15.62], [3.93, 0.0, 18.39], [5.89, 1.96, 18.39], [5.87, 1.96, 21.11], [3.93, 7.85, 21.25], [3.93, 0.0, 24.02], [5.81, 2.04, 24.01], [0.0, 7.85, 7.33], [5.89, 5.89, 7.23], [5.9, 5.89, 10.04], [3.93, 7.85, 10.07], [3.93, 3.93, 12.84], [5.89, 5.89, 12.84], [5.89, 5.89, 15.62], [7.85, 3.93, 15.62], [3.93, 3.93, 18.39], [5.89, 5.89, 18.39], [5.89, 5.9, 21.11], [3.93, 3.92, 21.23], [3.93, 3.93, 23.95], [5.97, 5.98, 24.02], [0.79, 6.3, 37.57], [0.01, 3.95, 36.08], [0.8, 6.31, 34.31], [0.01, 3.95, 32.7], [0.8, 6.31, 30.98], [0.01, 3.95, 29.48], [0.76, 6.37, 27.65], [0.0, 3.95, 26.69], [2.36, 3.16, 37.57], [1.58, 0.81, 36.08], [2.37, 3.17, 34.31], [1.58, 0.81, 32.7], [2.37, 3.16, 30.98], [1.6, 0.81, 29.4], [2.42, 3.19, 27.65], [1.67, 0.98, 26.36], [5.5, 4.73, 37.57], [4.72, 2.38, 36.08], [5.51, 4.74, 34.31], [4.72, 2.38, 32.7], [5.51, 4.74, 30.98], [4.72, 2.36, 29.39], [5.43, 4.7, 27.65], [4.9, 2.28, 26.36], [7.07, 1.59, 37.57], [6.29, 7.09, 36.08], [7.08, 1.6, 34.31], [6.29, 7.09, 32.7], [7.08, 1.59, 30.98], [6.27, 7.09, 29.4], [7.1, 1.53, 27.64], [6.2, 6.89, 26.36], [3.93, 0.02, 37.57], [3.15, 5.52, 36.08], [3.94, 0.03, 34.31], [3.15, 5.52, 32.7], [3.94, 0.02, 30.98], [3.15, 5.53, 29.4], [3.93, 0.02, 27.65], [2.95, 5.6, 26.36]], "relaxed_positions_A": [[3.93, 3.92, 7.33], [1.97, 1.96, 7.23], [1.97, 1.97, 10.04], [0.0, 3.92, 10.07], [0.0, 0.0, 12.84], [1.96, 1.96, 12.84], [1.96, 1.96, 15.62], [3.93, 0.0, 15.62], [0.0, 0.0, 18.39], [1.96, 1.96, 18.39], [1.97, 1.95, 21.17], [0.0, 0.0, 21.18], [0.0, 0.0, 23.98], [1.91, 1.87, 23.97], [3.93, 7.85, 7.33], [1.97, 5.89, 7.23], [1.97, 5.89, 10.04], [0.0, 7.85, 10.07], [0.0, 3.93, 12.84], [1.96, 5.89, 12.84], [1.96, 5.89, 15.62], [3.93, 3.93, 15.62], [0.0, 3.93, 18.39], [1.96, 5.89, 18.39], [1.98, 5.9, 21.17], [0.0, 3.93, 21.17], [0.0, 3.93, 23.89], [2.06, 5.83, 23.97], [0.0, 3.92, 7.33], [5.89, 1.96, 7.23], [5.9, 1.97, 10.04], [3.93, 3.92, 10.07], [3.93, 0.0, 12.84], [5.89, 1.96, 12.84], [5.89, 1.96, 15.62], [7.85, 0.0, 15.62], [3.93, 0.0, 18.39], [5.89, 1.96, 18.39], [5.87, 1.96, 21.17], [3.93, 7.85, 21.19], [3.93, 0.0, 24.05], [5.8, 2.03, 23.97], [0.0, 7.85, 7.33], [5.89, 5.89, 7.23], [5.9, 5.89, 10.04], [3.93, 7.85, 10.07], [3.93, 3.93, 12.84], [5.89, 5.89, 12.84], [5.89, 5.89, 15.62], [7.85, 3.93, 15.62], [3.93, 3.93, 18.39], [5.89, 5.89, 18.39], [5.88, 5.91, 21.17], [3.93, 3.93, 21.18], [3.93, 3.93, 23.98], [5.95, 5.99, 23.97], [0.78, 6.29, 37.6], [0.0, 3.94, 36.1], [0.79, 6.3, 34.34], [0.0, 3.94, 32.73], [0.79, 6.3, 31.01], [0.0, 3.94, 29.52], [0.75, 6.37, 27.62], [0.0, 3.94, 26.76], [2.35, 3.15, 37.6], [1.57, 0.8, 36.1], [2.36, 3.16, 34.34], [1.57, 0.8, 32.73], [2.36, 3.16, 31.01], [1.6, 0.81, 29.4], [2.43, 3.19, 27.61], [1.69, 0.99, 26.36], [5.49, 4.72, 37.6], [4.71, 2.37, 36.1], [5.5, 4.73, 34.34], [4.72, 2.37, 32.73], [5.5, 4.73, 31.01], [4.72, 2.35, 29.4], [5.42, 4.68, 27.62], [4.9, 2.25, 26.36], [7.06, 1.58, 37.6], [6.28, 7.08, 36.1], [7.07, 1.59, 34.34], [6.29, 7.08, 32.73], [7.07, 1.59, 31.01], [6.26, 7.07, 29.4], [7.11, 1.51, 27.61], [6.17, 6.89, 26.36], [3.92, 0.01, 37.6], [3.14, 5.51, 36.1], [3.93, 0.02, 34.34], [3.14, 5.51, 32.73], [3.93, 0.02, 31.01], [3.13, 5.53, 29.4], [3.93, 0.01, 27.64], [2.95, 5.62, 26.36]], "largest_force_eV_per_A": 0.027}, "run_times": ["structure search with the learned potential PET-MAD and D3 (96 atoms): 96 s on 16 vCPUs (AMD EPYC).", "r²SCAN+rVV10 potentials and edges of a bulk crystal in our DFT code (2 atoms): 4 s on 16 vCPUs (AMD EPYC).", "HSE06 band edges of a bulk crystal in our DFT code (2 atoms): 5 s on 16 vCPUs (Intel Xeon).", "r²SCAN+rVV10 relaxation of a slab in our DFT code, 5 runs (40 to 96 atoms): 26 to 210 s each on 16 vCPUs (AMD EPYC).", "r²SCAN+rVV10 single point of a slab in our DFT code, 5 runs (40 to 96 atoms): 15 to 185 s each on 16 vCPUs (AMD EPYC, Intel Xeon)."]}